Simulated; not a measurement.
{"material": "amorphous Mg₅₇Si₄₃ oxide", "family": "silicate, aluminate and oxynitride glasses", "design": {"Al": 0, "Mg": 57, "Sr": 0, "La": 0, "Y": 0, "Sc": 0, "Ta": 0, "Ti": 0, "nitrogen": 0}, "nominal_atomic_percent": {"Mg": 23.46, "Si": 17.7, "O": 58.85}, "method": "One small cell of this glass, which a learned potential quenched from the melt. r²SCAN in the DFT code relaxed the atoms without spin, in a cell whose volume the potential had set, and HSE06 was run on the result. A gap lies between a cell's highest filled and lowest empty levels at Γ, so tail and defect states count. The formation energy is from the elements' crystals and O₂ and N₂ molecules, with no correction. The quench is many orders of magnitude faster than any real melt's, and the glass has no hydrogen or pores, so a deposited film may be denser or lighter. This composition may crystallise or unmix when it is really melted.", "check_against_measurements": "None of these values has been checked against measurements.", "atoms_in_the_cell": {"Mg": 19, "O": 47, "Si": 14}, "shows_crystalline_order": false, "formation_energy_ev_per_atom": -2.916, "r2scan_gap_ev": 4.027, "hse06_gap_ev": 5.086, "relaxation": {"converged": true, "steps": 4, "energy_change_ev": -0.06, "largest_force_left_ev_per_angstrom": 0.037}, "structure_from_the_learned_potential": {"cubic_cell_side_angstrom": 9.956, "positions_angstrom": {"Mg": [[6.757, 4.718, 8.609], [5.782, 7.501, 4.432], [9.704, 1.326, 5.677], [1.447, 0.821, 0.294], [9.466, 3.586, 8.43], [2.169, 9.952, 7.009], [6.159, 0.431, 9.244], [0.378, 3.142, 3.533], [6.644, 0.365, 6.496], [3.771, 5.597, 8.951], [6.207, 7.586, 7.604], [5.458, 2.889, 4.196], [9.128, 8.571, 1.583], [2.352, 5.808, 4.463], [5.634, 8.29, 1.493], [7.666, 5.443, 3.478], [1.362, 6.477, 7.269], [4.085, 0.269, 4.524], [0.876, 5.507, 1.678]], "O": [[2.058, 4.134, 3.151], [2.882, 7.308, 8.373], [9.657, 3.317, 5.348], [2.69, 9.849, 8.994], [2.771, 2.449, 1.114], [4.733, 3.51, 6.139], [5.64, 0.453, 1.128], [2.764, 5.262, 6.494], [7.124, 4.31, 1.911], [0.236, 0.363, 7.295], [5.94, 6.449, 2.384], [1.073, 2.538, 9.15], [3.499, 1.251, 6.43], [7.57, 6.552, 8.749], [1.933, 9.456, 2.307], [2.236, 6.818, 2.743], [9.591, 5.858, 3.26], [7.823, 1.688, 5.828], [7.363, 9.066, 2.286], [3.606, 2.036, 3.66], [4.314, 8.565, 3.243], [4.576, 5.885, 4.804], [7.942, 3.318, 9.662], [9.876, 8.519, 3.604], [7.804, 1.763, 1.952], [7.7, 9.66, 8.167], [7.904, 7.023, 4.725], [5.737, 8.695, 5.992], [2.128, 9.434, 4.998], [3.578, 3.157, 8.51], [3.63, 8.044, 0.856], [9.666, 3.602, 1.747], [5.648, 1.621, 7.816], [0.098, 5.446, 8.415], [0.739, 6.785, 5.438], [5.171, 8.631, 8.978], [9.545, 6.864, 0.663], [9.759, 7.93, 8.149], [9.696, 9.805, 0.021], [5.24, 5.722, 7.477], [7.908, 3.974, 7.194], [2.314, 4.844, 0.151], [4.64, 3.988, 2.436], [5.327, 5.108, 0.094], [7.1, 3.939, 4.589], [0.445, 1.144, 3.843], [5.998, 0.994, 3.781]], "Si": [[6.696, 0.621, 2.363], [9.16, 6.647, 9.048], [2.381, 3.308, 9.665], [5.657, 5.03, 1.645], [9.507, 7.047, 4.381], [4.324, 2.33, 7.265], [4.362, 5.153, 6.216], [1.126, 9.657, 3.771], [9.306, 9.5, 8.411], [3.006, 8.155, 2.368], [3.558, 8.507, 9.216], [8.19, 3.2, 1.277], [8.049, 3.316, 5.748], [3.212, 3.133, 2.583]]}}, "structure_relaxed_by_dft": {"cubic_cell_side_angstrom": 9.956, "positions_angstrom": {"Mg": [[6.762, 4.743, 8.595], [5.755, 7.505, 4.439], [9.701, 1.343, 5.667], [1.465, 0.794, 0.281], [9.449, 3.584, 8.427], [2.159, 9.933, 6.994], [6.131, 0.447, 9.246], [0.366, 3.164, 3.53], [6.651, 0.367, 6.481], [3.769, 5.569, 8.923], [6.236, 7.609, 7.609], [5.489, 2.886, 4.185], [9.121, 8.583, 1.589], [2.355, 5.798, 4.468], [5.625, 8.299, 1.464], [7.661, 5.467, 3.473], [1.345, 6.444, 7.276], [4.092, 0.26, 4.522], [0.872, 5.509, 1.679]], "O": [[2.066, 4.122, 3.154], [2.897, 7.291, 8.36], [9.667, 3.321, 5.357], [2.703, 9.825, 8.978], [2.763, 2.447, 1.119], [4.745, 3.508, 6.133], [5.621, 0.47, 1.142], [2.773, 5.242, 6.528], [7.134, 4.326, 1.899], [0.226, 0.357, 7.284], [5.953, 6.451, 2.391], [1.072, 2.527, 9.152], [3.447, 1.273, 6.419], [7.582, 6.574, 8.774], [1.935, 9.46, 2.298], [2.236, 6.825, 2.764], [9.604, 5.829, 3.282], [7.825, 1.711, 5.849], [7.351, 9.071, 2.271], [3.636, 2.034, 3.652], [4.322, 8.575, 3.232], [4.551, 5.894, 4.814], [7.933, 3.294, 9.654], [9.879, 8.512, 3.604], [7.792, 1.772, 1.972], [7.693, 9.646, 8.162], [7.912, 7.03, 4.716], [5.708, 8.707, 5.995], [2.147, 9.419, 4.985], [3.577, 3.171, 8.513], [3.603, 8.015, 0.856], [9.664, 3.604, 1.741], [5.622, 1.599, 7.789], [0.089, 5.437, 8.449], [0.745, 6.784, 5.447], [5.183, 8.599, 9.02], [9.555, 6.884, 0.676], [9.773, 7.928, 8.161], [9.692, 9.821, 0.019], [5.248, 5.728, 7.466], [7.914, 4.025, 7.179], [2.314, 4.844, 0.143], [4.647, 4.004, 2.438], [5.327, 5.121, 0.089], [7.12, 3.941, 4.58], [0.442, 1.14, 3.831], [6.012, 0.977, 3.808]], "Si": [[6.684, 0.624, 2.37], [9.171, 6.651, 9.065], [2.378, 3.304, 9.672], [5.667, 5.039, 1.636], [9.512, 7.03, 4.386], [4.299, 2.335, 7.257], [4.364, 5.153, 6.222], [1.13, 9.649, 3.765], [9.301, 9.496, 8.408], [3.007, 8.152, 2.373], [3.563, 8.48, 9.215], [8.183, 3.195, 1.274], [8.061, 3.333, 5.752], [3.228, 3.131, 2.585]]}}, "run_times": ["a learned potential's quench at 7 K/ps in LAMMPS, 4 melts to a run, 4 runs (401 atoms): 3,658 to 3,706 s each on 4 vCPUs (AMD EPYC).", "a learned potential's quench of 6 small cells in LAMMPS (80 atoms): 215 s on 4 vCPUs (AMD EPYC).", "r²SCAN relaxation, 6 runs (78 to 80 atoms): 11 to 20 s each on 16 vCPUs (AMD EPYC).", "r²SCAN single point, 6 runs (78 to 80 atoms): 5 to 7 s each on 16 vCPUs (AMD EPYC).", "HSE06 single point, 6 runs (78 to 80 atoms): 12 to 16 s each on 16 vCPUs (AMD EPYC)."]}